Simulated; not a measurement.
{"formula": "BeP2", "space_group": "P2_1/c", "property": "phonon spectrum", "method": {"name": "harmonic phonons by finite displacements in r²SCAN", "program": "The DFT code for the forces and phonopy 4.13 for the interpolation, with our own scripts for the force constants and sums", "known_error": "In our tests of r²SCAN on insulators without moments, the highest optical frequency at Γ, without any longitudinal shift, was typically 1.3% from the measured one (91 crystals) and the entropy at 298 K 1.2% (62), with nine in ten within about 6 and 4%, but one soft polar mode was 30% too low."}, "notes": ["The force constants are from frozen waves at 8 distinct wavevectors, on a superlattice that is at least 13 Å across.", "The LO–TO splitting is from Born charges and ε∞ found by perturbation theory with r²SCAN.", "The optical frequencies at Γ are without the shift of the longitudinal modes.", "The sums over the modes are given whether or not the crystal survives to each temperature, and leave out anharmonicity and thermal expansion.", "An instability between the calculated wavevectors could be missed, as could a weak one to a uniform strain.", "The Debye temperature is that of a Debye spectrum with the same mean frequency, and can lie far from the usual one, which rests on the sound waves.", "The dispersion's lines are in the reciprocal axes of the conventional cell, and run from Γ up to the wave that doubles the primitive cell. A point with * is interpolated, which is least sure for the lowest branches, and can make a real mode imaginary. At ζ = 0 the longitudinal modes have their shift for that direction.", "Wavevectors q are in the reciprocal axes of the conventional cell.", "The remaining notes are on the crystal's structure and ground state.", "The gap in r²SCAN is typically 20 to 30% too narrow, by our tests."], "values": {"has_imaginary_modes": false, "highest_frequency_cm-1": 665, "optical_frequencies_at_gamma_cm-1": [136, 141, 153, 158, 164, 167, 179, 179, 182, 190, 193, 195, 211, 227, 228, 241, 243, 256, 267, 269, 270, 273, 295, 301, 332, 333, 353, 370, 381, 411, 419, 423, 435, 442, 446, 449, 453, 457, 457, 458, 463, 463, 466, 468, 478, 506, 525, 535, 540, 553, 554, 555, 557, 589, 590, 602, 604, 607, 608, 609, 611, 613, 617, 621, 622, 642, 644, 662, 663], "highest_longitudinal_frequency_at_gamma_cm-1": 665, "frequencies_at_zone_boundary_cm-1": {"q = (1/2, 0, 0)": [93, 96, 112, 116, 136, 141, 142, 153, 153, 153, 167, 182, 196, 197, 198, 206, 220, 237, 241, 244, 254, 256, 271, 273, 276, 284, 297, 339, 341, 352, 371, 379, 416, 419, 421, 433, 442, 447, 449, 450, 457, 459, 459, 460, 465, 466, 470, 479, 516, 522, 538, 539, 553, 554, 555, 563, 589, 591, 602, 603, 605, 605, 607, 614, 614, 619, 622, 627, 642, 644, 659, 662], "q = (0, 1/2, 0)": [105, 105, 118, 118, 153, 153, 174, 174, 184, 184, 188, 188, 192, 192, 206, 206, 217, 217, 232, 232, 263, 263, 274, 274, 284, 284, 333, 333, 336, 336, 369, 369, 416, 416, 420, 420, 430, 430, 451, 451, 451, 451, 462, 462, 469, 469, 472, 472, 519, 519, 534, 534, 551, 551, 555, 555, 577, 577, 602, 602, 606, 606, 611, 611, 612, 612, 619, 619, 644, 644, 664, 664], "q = (0, 0, 1/2)": [108, 108, 125, 125, 150, 150, 166, 166, 186, 186, 194, 194, 205, 205, 224, 224, 245, 245, 256, 256, 266, 266, 268, 268, 283, 283, 316, 316, 330, 330, 334, 334, 406, 406, 411, 411, 443, 443, 446, 446, 460, 460, 464, 464, 466, 466, 475, 475, 502, 502, 519, 519, 556, 556, 561, 561, 590, 590, 597, 597, 602, 602, 609, 609, 610, 610, 612, 612, 655, 655, 660, 660], "q = (1/2, 1/2, 0)": [111, 111, 112, 112, 153, 153, 165, 165, 170, 170, 199, 199, 204, 204, 213, 213, 221, 221, 229, 229, 264, 264, 273, 273, 280, 280, 321, 321, 339, 339, 370, 370, 413, 413, 429, 429, 435, 435, 450, 450, 452, 452, 457, 457, 469, 469, 471, 471, 525, 525, 532, 532, 551, 551, 558, 558, 577, 577, 596, 596, 604, 604, 610, 610, 614, 614, 624, 624, 647, 647, 662, 662], "q = (1/2, 0, 1/2)": [118, 118, 119, 119, 144, 144, 149, 149, 166, 166, 209, 209, 218, 218, 229, 229, 244, 244, 257, 257, 266, 266, 281, 281, 284, 284, 309, 309, 328, 328, 335, 335, 407, 407, 408, 408, 439, 439, 446, 446, 459, 459, 465, 465, 468, 468, 478, 478, 500, 500, 519, 519, 557, 557, 562, 562, 589, 589, 600, 600, 601, 601, 610, 610, 610, 610, 611, 611, 655, 655, 661, 661], "q = (0, 1/2, 1/2)": [152, 152, 155, 155, 163, 163, 164, 164, 182, 182, 186, 186, 214, 214, 217, 217, 254, 254, 257, 257, 277, 277, 282, 282, 295, 295, 299, 299, 322, 322, 328, 328, 401, 401, 408, 408, 435, 435, 443, 443, 455, 455, 462, 462, 472, 472, 472, 472, 510, 510, 510, 510, 558, 558, 558, 558, 580, 580, 580, 580, 601, 601, 601, 601, 615, 615, 617, 617, 656, 656, 659, 659], "q = (1/2, 1/2, 1/2)": [155, 155, 156, 156, 168, 168, 171, 171, 183, 183, 184, 184, 203, 203, 214, 214, 252, 252, 264, 264, 275, 275, 281, 281, 300, 300, 303, 303, 316, 316, 323, 323, 404, 404, 411, 411, 432, 432, 438, 438, 460, 460, 461, 461, 471, 471, 473, 473, 510, 510, 510, 510, 557, 557, 557, 557, 580, 580, 581, 581, 602, 602, 603, 603, 615, 615, 616, 616, 656, 656, 659, 659]}, "dispersion_cm-1": {"(ζ, 0, 0)": {"ζ = 0": [0, 0, 0, 136, 141, 153, 158, 164, 167, 179, 179, 182, 190, 193, 195, 211, 227, 228, 241, 243, 256, 267, 269, 270, 273, 295, 301, 332, 333, 355, 370, 381, 411, 419, 423, 435, 442, 446, 449, 453, 457, 457, 458, 463, 463, 466, 468, 478, 506, 525, 535, 540, 553, 554, 555, 557, 589, 590, 602, 604, 607, 608, 609, 611, 613, 621, 622, 625, 642, 644, 662, 663], "ζ = 1/4*": [55, 56, 84, 137, 138, 147, 147, 152, 154, 158, 180, 186, 194, 196, 198, 215, 222, 236, 242, 252, 253, 257, 269, 270, 274, 290, 293, 335, 337, 354, 375, 378, 412, 419, 428, 429, 442, 446, 449, 451, 457, 458, 459, 461, 465, 465, 470, 479, 511, 524, 537, 539, 553, 554, 555, 561, 589, 591, 602, 603, 605, 607, 608, 613, 614, 620, 620, 626, 642, 644, 661, 662], "ζ = 1/2": [93, 96, 112, 116, 136, 141, 142, 153, 153, 153, 167, 182, 196, 197, 198, 206, 220, 237, 241, 244, 254, 256, 271, 273, 276, 284, 297, 339, 341, 352, 371, 379, 416, 419, 421, 433, 442, 447, 449, 450, 457, 459, 459, 460, 465, 466, 470, 479, 516, 522, 538, 539, 553, 554, 555, 563, 589, 591, 602, 603, 605, 605, 607, 614, 614, 619, 622, 627, 642, 644, 659, 662]}, "(0, ζ, 0)": {"ζ = 0": [0, 0, 0, 136, 141, 153, 158, 164, 167, 179, 179, 182, 190, 193, 195, 211, 227, 228, 241, 243, 256, 267, 269, 270, 273, 295, 301, 332, 333, 353, 370, 381, 411, 419, 423, 436, 442, 446, 449, 453, 457, 457, 458, 463, 463, 466, 468, 478, 506, 525, 535, 541, 553, 554, 555, 557, 590, 590, 602, 606, 607, 609, 611, 613, 616, 617, 621, 622, 642, 644, 662, 663], "ζ = 1/4*": [56, 64, 98, 140, 147, 150, 161, 172, 176, 180, 184, 184, 189, 189, 197, 216, 222, 224, 238, 242, 248, 263, 268, 273, 279, 306, 311, 315, 341, 348, 368, 377, 412, 420, 422, 429, 437, 439, 450, 452, 453, 453, 457, 467, 468, 468, 471, 472, 513, 525, 527, 541, 552, 554, 555, 556, 583, 583, 601, 603, 608, 609, 609, 613, 615, 616, 619, 619, 643, 644, 663, 664], "ζ = 1/2": [105, 105, 118, 118, 153, 153, 174, 174, 184, 184, 188, 188, 192, 192, 206, 206, 217, 217, 232, 232, 263, 263, 274, 274, 284, 284, 333, 333, 336, 336, 369, 369, 416, 416, 420, 420, 430, 430, 451, 451, 451, 451, 462, 462, 469, 469, 472, 472, 519, 519, 534, 534, 551, 551, 555, 555, 577, 577, 602, 602, 606, 606, 611, 611, 612, 612, 619, 619, 644, 644, 664, 664]}, "(0, 0, ζ)": {"ζ = 0": [0, 0, 0, 136, 141, 153, 158, 164, 167, 179, 179, 182, 190, 193, 195, 211, 227, 228, 241, 243, 256, 267, 269, 270, 273, 295, 301, 332, 333, 353, 370, 381, 411, 419, 423, 435, 442, 446, 449, 453, 457, 457, 458, 463, 464, 466, 468, 478, 506, 525, 535, 540, 553, 555, 556, 557, 589, 590, 602, 604, 607, 608, 609, 611, 613, 617, 621, 622, 642, 644, 663, 665], "ζ = 1/4*": [57, 63, 103, 141, 148, 150, 159, 169, 173, 178, 181, 188, 208, 211, 212, 213, 231, 233, 241, 253, 255, 266, 267, 275, 275, 285, 296, 329, 331, 345, 359, 364, 407, 409, 418, 425, 442, 443, 446, 449, 457, 460, 463, 464, 465, 466, 471, 477, 503, 516, 528, 529, 555, 555, 559, 561, 586, 592, 599, 600, 604, 608, 609, 610, 612, 613, 615, 617, 648, 649, 660, 665], "ζ = 1/2": [108, 108, 125, 125, 150, 150, 166, 166, 186, 186, 194, 194, 205, 205, 224, 224, 245, 245, 256, 256, 266, 266, 268, 268, 283, 283, 316, 316, 330, 330, 334, 334, 406, 406, 411, 411, 443, 443, 446, 446, 460, 460, 464, 464, 466, 466, 475, 475, 502, 502, 519, 519, 556, 556, 561, 561, 590, 590, 597, 597, 602, 602, 609, 609, 610, 610, 612, 612, 655, 655, 660, 660]}}, "density_of_states": {"bin_width_cm-1": 40, "percent_of_modes": [0, 1, 2, 6, 9, 7, 8, 5, 5, 1, 8, 15, 3, 7, 6, 12, 6]}, "mean_frequency_cm-1": 397, "mean_frequency_by_element_cm-1": {"Be": 530, "P": 331}, "debye_temperature_of_the_mean_frequency_K": 762, "widest_gap_cm-1": 20, "branch_groups": [{"branches": 32, "range_cm-1": [0, 381], "kinetic_energy_percent": {"P": 89, "Be": 11}}, {"branches": 16, "range_cm-1": [401, 480], "kinetic_energy_percent": {"P": 93}}, {"branches": 4, "range_cm-1": [500, 542], "kinetic_energy_percent": {"Be": 78, "P": 22}}, {"branches": 4, "range_cm-1": [550, 563], "kinetic_energy_percent": {"Be": 83, "P": 17}}, {"branches": 12, "range_cm-1": [575, 627], "kinetic_energy_percent": {"Be": 80, "P": 20}}, {"branches": 4, "range_cm-1": [642, 665], "kinetic_energy_percent": {"Be": 80, "P": 20}}], "zero_point_energy_meV_per_atom": 73.9, "vibrational_free_energy_meV_per_atom": {"50 K": 74, "100 K": 73, "200 K": 67, "298 K": 54, "600 K": -19, "1000 K": -171}, "vibrational_entropy_J_per_K_mol_atoms": {"50 K": 0.4, "100 K": 2.7, "200 K": 9.1, "298 K": 15.5, "600 K": 30.1, "1000 K": 42.2}, "isochoric_heat_capacity_J_per_K_mol_atoms": {"50 K": 1.4, "100 K": 5.6, "200 K": 13.6, "298 K": 18.2, "600 K": 22.9, "1000 K": 24.2}, "isochoric_specific_heat_at_298_K_J_per_g_K": 0.769, "mean_on_site_force_constant_N_per_m": {"Be": 159, "P": 237}, "rms_displacement_along_one_axis_at_298_K_Å": {"Be": 0.083, "P": 0.071}, "rms_displacement_along_one_axis_at_0_K_Å": {"Be": 0.064, "P": 0.046}, "rms_displacement_by_axis_at_298_K_Å": {"Be": {"a": 0.083, "b": 0.084, "c": 0.082}, "P": {"a": 0.071, "b": 0.071, "c": 0.071}}}, "structure": {"cell": {"a": 8.202, "b": 6.884, "c": 7.078, "beta": 102.45}, "sites": [["Be", "4e", 0.0906, 0.2495, 0.3974], ["Be", "4e", 0.3876, 0.5944, 0.2224], ["P", "4e", 0.057, 0.7464, 0.8894], ["P", "4e", 0.2367, 0.5129, 0.4303], ["P", "4e", 0.24, 0.5105, 0.9386], ["P", "4e", 0.3889, 0.5808, 0.7213]], "relaxed_in": "r²SCAN", "starting_structure": "a guess, made by putting other elements into another crystal's structure, and relaxing or resizing it with learned potentials"}, "ground_state": {"method": "r²SCAN", "program": "dft", "energy_above_hull_meV_per_atom": 0, "magnetic_order": "none"}, "notes_on_the_results": {"notes": ["The zone's boundary is listed only where a wave doubles the cell. The softest mode there has 90% of its kinetic energy on P, and moves the atoms mostly along b."]}, "run_times": {"this_property": ["r²SCAN single point, 163 runs: from 11 s (24 atoms, 96 k-points) to 82 s (48 atoms, 48 k-points) on 16 vCPUs, summing to 70 min.", "r²SCAN DFPT permittivity and Born charges with their ground state (24 atoms, 60 k-points, 280-point k-mesh for the density and further k-points of its own for the field's response): 2.9 min on 16 vCPUs (AMD EPYC).", "phonopy, phonon spectrum and thermal properties from given force constants (24 atoms): 6 s on 4 vCPUs (AMD EPYC).", "phonopy, phonon density of states from given force constants (24 atoms): 3 s on 4 vCPUs (AMD EPYC).", "phonopy, phonon dispersion from given force constants (24 atoms): 2 s on 4 vCPUs (AMD EPYC).", "Together these used 19 vCPU-hours."]}}